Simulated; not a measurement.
{"formula": "U2AsON", "space_group": "P3m1", "property": "orbital make-up of the electronic states", "method": {"name": "r²SCAN, with Löwdin's projections of the states", "program": "our DFT code", "known_error": "In our tests on 61 crystals, our DFT code and VASP agreed within 0.05 eV on a centre and 1 point on a share nine times in ten, but another choice of orbitals often changes a share by 10 to 60% of itself, and typically moves a centre by 0.1 eV, or by 0.3 for an early metal's d and 0.7 for a metal's p."}, "notes": ["Our DFT code projects the states on free atoms' orbitals, made orthogonal by Löwdin's method, and our own script averages over energy, so counts and shares are approximate.", "A shell's centre is the mean energy of the middle 80% of its filled states, over all its element's atoms, and its marks are the means around their 10% and 90% points. Its count includes its share of the bonds, so a formally empty shell has one too.", "What a shell has below the lowest energy that is counted, as in the 2s bands of N, O and F, is left out, so its count can be short.", "Energies are from the Fermi level, and states are counted down to −12 eV, or −17 for As 4s. A shell may have gaps between its marks, so its centre is a mean and needn't be a level. Weight in a distant band can pull a mark far out, and the centre too.", "In reality the 5f states of U are much changed by spin–orbit coupling and by correlation, which are left out, so their figures are only a rough guide.", "Densities of states are of both spins, and are converged to about 5%, except beside narrow peaks and in dips. Those at the Fermi level are averaged over about 0.1 eV, so beside a steep edge they take in its tail.", "The rest of the states lies in shells that aren't named, such as most elements' outer s, or in no orbital, as between the atoms. Most metals' empty p shells aren't projected on, so their neighbours' counts and shares take in part of that weight.", "The d shell of U is wide enough to take in part of the neighbours' states, so its weight in the filled states and at the Fermi level can be too high.", "The remaining notes are on the crystal's structure and ground state.", "A partly filled 5f shell has several states in r²SCAN, and a calculation can end in one that is up to 0.1 eV per atom above the lowest, with another gap and another ranking of the magnetic orders. In our tests, r²SCAN's volumes for metals with moments on uranium ran from 4% too small to 7% too large.", "DFT can miss strong correlation in the 5f bands of uranium, so the real states at the Fermi level may be quite different.", "r²SCAN can give a metal moments that are too large, or that the real one lacks, and can choose the wrong order."], "caution": "The crystal's structure or ground state is in some doubt; see the notes after the results.", "values": {"filled_shells": {"U 6d": {"electrons_per_atom": 1.9, "centre_eV": -4.2, "lower_mark_eV": -8.2, "upper_mark_eV": -1.4}, "U 5f": {"electrons_per_atom": 2.8, "centre_eV": -1.1, "lower_mark_eV": -4.0, "upper_mark_eV": -0.2}, "As 4s": {"electrons_per_atom": 1.4, "centre_eV": -10.47, "lower_mark_eV": -10.8, "upper_mark_eV": -9.1}, "As 4p": {"electrons_per_atom": 3.5, "centre_eV": -2.33, "lower_mark_eV": -4.1, "upper_mark_eV": -1.4}, "O 2p": {"electrons_per_atom": 4.6, "centre_eV": -5.82, "lower_mark_eV": -6.5, "upper_mark_eV": -4.3}, "N 2p": {"electrons_per_atom": 3.7, "centre_eV": -3.77, "lower_mark_eV": -4.8, "upper_mark_eV": -2.4}}, "states_at_the_fermi_level_per_eV_per_atom": 0.35, "mean_states_per_eV_per_atom_in_ranges_from_the_fermi_level": {"−1.5 to 0 eV": 0.62, "−0.3 to 0 eV": 0.88, "0 to 0.3 eV": 0.45, "0 to 1.5 eV": 1.4}, "shares_at_the_fermi_level_percent": {"U 5f": 89, "U 6d": 6, "As 4p": 2, "O 2p": 1, "N 2p": 1, "the rest": 1}, "states_at_the_fermi_level_per_eV_per_atom_of_its_element": {"U 6d": 0.052, "U 5f": 0.77, "As 4s": 0.003, "As 4p": 0.042, "O 2p": 0.015, "N 2p": 0.013}}, "structure": {"cell": {"a": 3.893, "c": 6.777}, "sites": [["U", "1a", 0, 0, 0], ["U", "1b", "1/3", "2/3", 0.4297], ["As", "1c", "2/3", "1/3", 0.7131], ["O", "1a", 0, 0, 0.3455], ["N", "1b", "1/3", "2/3", 0.0969]], "relaxed_in": "r²SCAN", "starting_structure": "a guess, made by putting other elements into another crystal's structure, and relaxing or resizing it with learned potentials"}, "ground_state": {"method": "r²SCAN", "program": "our DFT code", "energy_above_hull_meV_per_atom": 7, "magnetic_order": "ferromagnetic"}, "notes_on_the_results": {"notes": ["Within 1.5 eV of the Fermi level the density of states, per eV and atom and averaged over about 0.1 eV, is highest (2.58) at +1.30 eV. Within 1.5 eV of the Fermi level it is lowest (0.20) at −1.10 eV.", "The remaining notes are on the crystal's structure and ground state.", "The ground state's moments on uranium are the spins alone, without the orbital moments that spin–orbit coupling brings. The real moments on uranium, and their order, may be quite different, and in many such metals they vanish.", "A distortion to a lower symmetry strains the crystal by up to 0.5% and shifts atoms by up to 0.03 Å, which is averaged out in the structure that is given."]}, "run_times": {"this_property": ["Our DFT code, r²SCAN single point with density of states (5 atoms, 726 k-points, 4,000-point k-mesh for the density of states, spin-polarised): 3.0 min on 16 vCPUs (Intel Xeon)."]}}